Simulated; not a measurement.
{"formula": "FrAg3F6", "space_group": "P1", "property": "magnetic ground state among collinear orders", "method": {"name": "r²SCAN", "program": "dft", "known_error": "On insulators without a U in our tests, it told rightly whether a magnet has a net moment or is an antiferromagnet in 124 of 135, missed measured ordered moments by 0.4 μB on average, and gave an order to 9 of 22 that really have none."}, "notes": ["The moments are spins alone, and a site's is that within a sphere whose radius is about 0.4 of its atom's shortest bond.", "A label such as Ag1 counts that element's sites, in the structure's order.", "The values with spin–orbit coupling rest on a further run, with no atom moved and the spins started along c. All the others leave it out.", "Nearly all the compounds of Fr from which the hull is built are copies of like elements' compounds, so a missing competing phase is likelier than usual."], "caution": "Some of these results are doubtful; see the notes after them.", "structure": {"cell": {"a": 6.138, "b": 6.111, "c": 6.243, "alpha": 118.23, "beta": 92.95, "gamma": 116.47}, "sites": [["Fr", "1a", 0, 0, 0], ["Ag", "1a", 0.2735, 0.5139, 0.7625], ["Ag", "1a", 0.3953, 0.8655, 0.4014], ["Ag", "1a", 0.7604, 0.5165, 0.2646], ["F", "1a", 0.0215, 0.5213, 0.514], ["F", "1a", 0.1356, 0.0666, 0.5137], ["F", "1a", 0.4697, 0.9651, 0.0588], ["F", "1a", 0.5133, 0.5103, 0.014], ["F", "1a", 0.5436, 0.6185, 0.5002], ["F", "1a", 0.9816, 0.4865, 0.023]], "relaxed_in": "r²SCAN", "starting_structure": "a guess, made by putting other elements into another crystal's structure, with its cell estimated from like compounds, by learned potentials and a fit to DFT's volumes"}, "values": {"magnetic_order": "antiferromagnetic", "kind_of_order_is_decided_in_this_method": true, "net_moment_μB_per_formula_unit": 0.0, "site_moments_μB": {"Ag1": [0.42, -0.42], "Ag3": [0.41, -0.41], "F2": [0.1, -0.1], "F3": [0.1, -0.1], "F5": [0.08, -0.08], "F6": [0.1, -0.1]}, "with_spin_orbit": {"sizes_of_spin_moments_μB": {"Ag": {"from": 0.01, "to": 0.42}}}, "without_it_on_the_same_k_points": {"sizes_of_spin_moments_μB": {"Ag": {"from": 0.01, "to": 0.43}}}, "list_of_orders": [{"order": "the ground state's order (spins opposed in all of the Ag1–Ag3 pairs at 4.26 Å, none at 4.32 Å, all at 4.37 Å, none at 4.40 Å and all of the Ag1–Ag1 pairs at 6.17 Å)", "energy_meV_per_magnetic_atom": -23}, {"order": "spins opposed in all of the Ag1–Ag3 pairs at 4.26 Å, all at 4.32 Å, all at 4.37 Å, all at 4.40 Å and none of the Ag1–Ag1 pairs at 6.17 Å (0.3 μB on Ag)", "energy_meV_per_magnetic_atom": -12.9}, {"order": "spins opposed in all of the Ag1–Ag3 pairs at 4.26 Å, all at 4.32 Å, all at 4.37 Å, all at 4.40 Å and half of the Ag1–Ag1 pairs at 6.17 Å (0.3 μB on Ag)", "energy_meV_per_magnetic_atom": -9.3}, {"order": "no moments", "energy_meV_per_magnetic_atom": 0}]}, "ground_state": {"method": "r²SCAN", "program": "dft", "energy_above_hull_meV_per_atom": 44}, "notes_on_the_results": {"notes": ["By their coarse meshes of k-points, the list's energies can be several meV off.", "Spins are opposed in all of the Ag1–Ag3 pairs at 4.21 Å and in all at 4.32 Å. The spins form alternating (1 −1 1) layers, 4.3 Å apart. The pairs that F bridges at over 140° are Ag–F–Ag at 4.21 Å (178°) and 4.32 Å (178°), all opposed; and Ag–F–Ag at 4.42 Å (150°) and 4.56 Å (150 to 173°), all parallel.", "This is the lowest state found from 14 collinear starts. The list's distances and energies, per magnetic atom, are from rougher runs with fewer k-points, on the structure relaxed from parallel spins. With the two compared states relaxed and with the full k-points, this state lies 44 meV per magnetic atom below the state without moments. The list leaves out further states, from −1.1 up. In the list, the states at −12.9, −9.3 and 0 are metals. The atoms that count as magnetic here are 2/3 of the Ag.", "Without a U, the gap in r²SCAN of a compound with moments on an open d shell can be several times too narrow."]}}